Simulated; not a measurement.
{"formula": "Ni5SbP", "space_group": "P4/mmm", "property": "magnetic ground state among collinear orders", "method": {"name": "r²SCAN", "program": "dft", "known_error": "On metals of V to Ni other than oxides and halides in our tests, it told rightly whether a magnet has a net moment or is an antiferromagnet in 82 of 96, made strong magnets' net moments 14% too large on average, and gave moments to 13 of 22 that have no magnetic order. Its competing phases and elements may have used one too. Put on one zero, their energies agreed within 0.13 meV per atom in nine of ten, but about one magnetic run in fifty ended in another state."}, "notes": ["The moments are spins alone, and a site's is that within a sphere whose radius is about 0.4 of its atom's shortest bond.", "A label such as Ni2 counts that element's sites, in the structure's order.", "The polarisation is averaged over about 0.1 eV.", "The values leave out spin–orbit coupling."], "caution": "Some of these results are doubtful; see the notes after them.", "values": {"magnetic_order": "ferromagnetic", "kind_of_order_is_decided_in_this_method": false, "net_moment_μB_per_formula_unit": 0.35, "magnetisation_T": 0.048, "site_moments_μB": {"Ni2": 0.08}, "spin_polarisation_at_fermi_level_percent": 5, "list_of_orders": [{"order": "parallel spins", "energy_meV_per_magnetic_atom": -1.4}, {"order": "no moments", "energy_meV_per_magnetic_atom": 0}]}, "structure": {"cell": {"a": 3.68, "c": 6.286}, "sites": [["Ni", "1a", 0, 0, 0], ["Ni", "4i", 0, 0.5, 0.2975], ["Sb", "1c", 0.5, 0.5, 0], ["P", "1b", 0, 0, 0.5]], "relaxed_in": "r²SCAN", "starting_structure": "a guess, made by putting other elements into another crystal's structure, and relaxing or resizing it with learned potentials"}, "ground_state": {"method": "r²SCAN", "program": "dft", "energy_above_hull_meV_per_atom": 5}, "notes_on_the_results": {"notes": ["By their coarse meshes of k-points, the list's energies can be several meV off.", "The magnetic order is undecided, since the lowest states are too close to rank with confidence. One of them has no moments, and the values are for another. DFT often gives a metal weak moments that the real one lacks, so this one's may not be real.", "This is the lowest state found from seven collinear starts. The list's distances and energies, per magnetic atom, are from rougher runs with fewer k-points, on the structure relaxed from parallel spins. With the two compared states relaxed and with the full k-points, the best other state lies 0.6 meV per magnetic atom higher. The atoms that count as magnetic here are 4/5 of the Ni.", "Its states at the Fermi level have no value with spin–orbit coupling, since the ground state and the further runs with it and without it don't all have the same net moment, which may or may not be the coupling's doing."]}}